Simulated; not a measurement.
{"subject": "Diffusion of Ti in place of Al, with one Al vacancy, along the Σ5 (310)[001] symmetric tilt boundary of IrAl (CsCl type)", "series": ["Vacancies, alone or with a guest, diffusing along the Σ5 (310)[001] symmetric tilt boundary of IrAl (CsCl type), in which the moving element changes", "Diffusion of Ti in place of Al, with one Al vacancy, along grain boundaries of IrAl (CsCl type), in which the boundary changes"], "method": "Plane-wave PAW r²SCAN, at a cutoff of 570 eV, with no spin–orbit coupling, zero-point energy, tunnelling or entropy. The periodic cell has 156 sites and one defect, 9.0 Å from its images. Its size is fixed, as are the atoms at its second boundary, 12.8 Å away. The perfect crystal's cell has 128 sites, and meshes that are about as dense. A learned potential proposed the defect's forms and the hops between them, some of several atoms at once, within about 4.5 Å of the boundary. An optimiser of ours then relaxed on r²SCAN's forces the forms that might be lowest, and the forms and saddles of the lowest routes, aiming at 0.03 eV/Å, on 4 k-points and with a Gaussian smearing of 0.25 eV. Those runs had no spin. It passed by those of the host's hops that the potential, corrected by the case's DFT results, put about 0.3 eV or more under their route's top. Hops in which atoms pass from site to site in a ring round the cell, or that take an antisite about half its width from the rest of the defect, were left out. Each relaxed hop was traced from end to end, in steps that move no atom by more than about 1 Å, so a short one may have no points but its ends and its top. No frequencies were calculated. Each energy is a single point on 26 k-points, with a search for lower electronic states, extrapolated from a smearing of 0.15 eV. There the program solves a few k-points and interpolates to the rest, and the search's trials take a coarser mesh. The other methods are such single points on r²SCAN's deciding structures, on 26 k-points, scaled to their own volume of IrAl: PBEsol (330 eV, lengths × 0.9984) and RPBE (330 eV, lengths × 1.0128). Lengths, charges and moments are r²SCAN's. A route is a chain of hops that carries Ti on without end, at least partly along the named direction, and its migration barrier is its highest point over that defect's lowest form. A guest and its vacancy or extra atom travel together, within about half the cell's width, so routes on which they part are left out. Of the host's atoms only Al was sent from site to site, so forms and routes with antisites weren't sought, though any that turned up count. They could raise or lower the barrier. Each migration barrier counts from the lowest state in its own cell, so where the boundary binds the mover it can have a higher one than the crystal and still carry more.", "known_errors": "In random cases without a gap, a second search, twice as hard and on another potential, changed the easiest direction's value by 0.03 eV on average (2% of the mean value), and by over 0.1 eV in 4 of 32, and the other direction's by 0.02 eV on average (1% of the mean value), and by over 0.1 eV in 3 of 32. In tests, mostly of metals' grain boundaries, a new search in a cell of about twice the area changed the easiest direction's value by 0.15 eV on average (8% of the mean value), and by over 0.1 eV in 7 of 12, and the other direction's by 0.13 eV on average (6% of the mean value), and by over 0.1 eV in 3 of 11. One ordered boundary or interface at 0 K isn't a real one, which is more disordered and has many routes. Perfect IrAl is barely stable against vacancies, and in r²SCAN slightly unstable. ", "lab_check": "Too few measurements could be compared to pass or fail our migration barriers in conducting compounds. The mean error of r²SCAN was 1.56 eV for 3 loosely measured activation energies of guests in films of TiN (205% of their size, with all of ours too high). Such measurements disagree widely, and a film may have open gaps between its grains.", "clean_boundary": {"method": "r²SCAN", "crystal": "CsCl type", "sigma": 5, "disorientation_deg": 36.87, "energy_J_m2": 1.369, "excess_volume_A": 0.5, "work_of_separation_J_m2": 3.67, "roomiest_hole_radius_A": 2.25, "roomiest_hole_radius_in_the_bulk_A": 1.67, "repeat_in_coincidence_cells": 1, "found_by": "A search of 1,011 trials on interatomic potentials, ranked by the learned PET-MAD, varied the grains' slide, the boundary's number of atoms and its repeat, at the crystal's composition. r²SCAN relaxed the lowest candidates, and this is the lowest of those that ended soundly, or the simplest that ties with it."}, "in_the_perfect_crystal": [{"defect": "Ti in place of Al, with one Al vacancy", "searched": {"PET-MAD": {"starts": 20, "forms": 5, "paths": 4}, "r²SCAN": {"forms": 5, "paths": 1}}, "forms": [{"form": "A", "Ti": {"neighbours_A": {"Ir": [2.58, 2.6, 2.6, 2.6, 2.62, 2.62, 2.62, 2.64], "Al": [2.98, 2.98, 2.99, 3.03, 3.03, 3.03]}, "next_atom_beyond_those_A": 4.21, "Voronoi_volume_A3": 13.6, "from_the_nearest_Al_site_A": 0.04, "Bader_charge_e": 1.62}, "emptiest_Al_site_before_it_was_emptied": {"neighbours_A": {"Ir": [2.59, 2.59, 2.59, 2.59, 2.59, 2.59, 2.59, 2.59], "Al": [2.99, 2.99, 2.99, 2.99, 2.99, 2.99]}, "next_atom_beyond_those_A": 4.23, "Voronoi_volume_A3": 13.4}, "nearest_atom_to_that_site_now_A": 2.57, "Ti_to_that_A": 5.14, "over_the_lowest_form_eV": {"r²SCAN": 0.0}}, {"form": "B", "Ti": {"neighbours_A": {"Ir": [2.58, 2.58, 2.61, 2.61, 2.61, 2.61, 2.63, 2.63], "Al": [2.98, 2.99, 2.99, 2.99, 3.02, 3.02]}, "next_atom_beyond_those_A": 4.22, "Voronoi_volume_A3": 13.6, "from_the_nearest_Al_site_A": 0.03, "Bader_charge_e": 1.61}, "emptiest_Al_site_before_it_was_emptied": {"neighbours_A": {"Ir": [2.59, 2.59, 2.59, 2.59, 2.59, 2.59, 2.59, 2.59], "Al": [2.99, 2.99, 2.99, 2.99, 2.99, 2.99]}, "next_atom_beyond_those_A": 4.23, "Voronoi_volume_A3": 13.4}, "nearest_atom_to_that_site_now_A": 2.6, "Ti_to_that_A": 4.21, "over_the_lowest_form_eV": {"r²SCAN": 0.03}}, {"form": "C", "Ti": {"neighbours_A": {"Ir": [2.57, 2.57, 2.57, 2.57, 2.64, 2.64, 2.64, 2.65], "Al": [2.99, 2.99, 2.99, 2.99, 3.07]}, "next_atom_beyond_those_A": 4.15, "Voronoi_volume_A3": 13.9, "from_the_nearest_Al_site_A": 0.07, "Bader_charge_e": 1.6}, "emptiest_Al_site_before_it_was_emptied": {"neighbours_A": {"Ir": [2.59, 2.59, 2.59, 2.59, 2.59, 2.59, 2.59, 2.59], "Al": [2.99, 2.99, 2.99, 2.99, 2.99, 2.99]}, "next_atom_beyond_those_A": 4.23, "Voronoi_volume_A3": 13.4}, "nearest_atom_to_that_site_now_A": 2.59, "Ti_to_that_A": 2.93, "over_the_lowest_form_eV": {"r²SCAN": 0.05}}], "main_hops": [{"hop": 1, "between_forms": ["C", "C"], "atoms_that_move_A": [["Ti", 2.86]], "Ti_at_the_top": {"neighbours_A": {"Ir": [2.36, 2.36, 2.36, 2.36]}, "next_atom_beyond_those_A": 3.3, "Voronoi_volume_A3": 17.8, "Bader_charge_e": 1.53}, "top_over_its_two_ends_eV": {"r²SCAN": [3.62, 3.62]}, "top_over_the_lowest_form_eV": {"r²SCAN": 3.67}}], "lowest_route_in_any_direction": {"hops_in_a_repeat": 5, "repeat_A": 2.99, "highest_hop": 1, "migration_barrier_eV": {"r²SCAN": 3.67, "PBEsol": 3.59, "RPBE": 3.28}}}], "at_the_boundary": [{"defect": "Ti in place of Al, with one Al vacancy", "searched": {"PET-MAD": {"starts": 91, "forms": 81, "paths": 126}, "r²SCAN": {"forms": 15, "paths": 7}}, "forms": [{"form": "A", "Ti": {"height_A": 0.01, "neighbours_A": {"Ir": [2.61, 2.62, 2.95, 2.95, 2.95, 2.96], "Al": [2.77, 3.22, 3.23, 3.23, 3.23]}, "next_atom_beyond_those_A": 3.56, "Voronoi_volume_A3": 19.1, "from_the_nearest_Al_site_A": 1.32, "Bader_charge_e": 1.62}, "emptiest_Al_site_before_it_was_emptied": {"height_A": 1.3, "neighbours_A": {"Ir": [2.52, 2.52, 2.55, 2.55, 2.64, 2.64], "Al": [2.6, 2.88, 2.92, 2.99, 2.99, 3.11]}, "next_atom_beyond_those_A": 3.96, "Voronoi_volume_A3": 14.5}, "nearest_atom_to_that_site_now_A": 1.33, "Ti_to_that_A": 1.33, "over_the_lowest_form_eV": {"r²SCAN": 0.0}}, {"form": "B", "Ti": {"height_A": 1.19, "neighbours_A": {"Ir": [2.5, 2.52, 2.59, 2.64, 2.72, 2.79], "Al": [2.56, 2.94, 3.01, 3.03, 3.17]}, "next_atom_beyond_those_A": 3.56, "Voronoi_volume_A3": 15.7, "from_the_nearest_Al_site_A": 0.2, "Bader_charge_e": 1.52}, "emptiest_Al_site_before_it_was_emptied": {"height_A": 1.3, "neighbours_A": {"Ir": [2.52, 2.52, 2.55, 2.55, 2.64, 2.64], "Al": [2.6, 2.88, 2.92, 2.99, 2.99, 3.11]}, "next_atom_beyond_those_A": 3.96, "Voronoi_volume_A3": 14.5}, "nearest_atom_to_that_site_now_A": 2.22, "Ti_to_that_A": 2.88, "over_the_lowest_form_eV": {"r²SCAN": 0.88}}, {"form": "C", "Ti": {"height_A": 2.0, "neighbours_A": {"Ir": [2.48, 2.48, 2.66, 2.66, 2.73, 2.73, 2.78, 2.78], "Al": [2.98, 2.98, 3.05, 3.16]}, "next_atom_beyond_those_A": 3.92, "Voronoi_volume_A3": 15.0, "from_the_nearest_Al_site_A": 0.11, "Bader_charge_e": 1.6}, "emptiest_Al_site_before_it_was_emptied": {"height_A": 3.09, "neighbours_A": {"Ir": [2.49, 2.49, 2.6, 2.6, 2.61, 2.61, 2.63, 2.63]}, "next_atom_beyond_those_A": 2.96, "Voronoi_volume_A3": 13.4}, "nearest_atom_to_that_site_now_A": 2.44, "Ti_to_that_A": 2.91, "over_the_lowest_form_eV": {"r²SCAN": 1.46}}, {"form": "D", "Ti": {"height_A": 2.99, "neighbours_A": {"Ir": [2.45, 2.45, 2.6, 2.6, 2.67, 2.67, 2.71, 2.71], "Al": [2.99, 2.99, 3.04, 3.05, 3.17]}, "next_atom_beyond_those_A": 4.16, "Voronoi_volume_A3": 14.0, "from_the_nearest_Al_site_A": 0.12, "Bader_charge_e": 1.61}, "emptiest_Al_site_before_it_was_emptied": {"height_A": 1.96, "neighbours_A": {"Ir": [2.53, 2.53, 2.66, 2.66, 2.7, 2.7, 2.72, 2.72], "Al": [2.92, 2.99, 2.99, 3.02, 3.18]}, "next_atom_beyond_those_A": 3.91, "Voronoi_volume_A3": 14.6}, "nearest_atom_to_that_site_now_A": 2.54, "Ti_to_that_A": 2.92, "over_the_lowest_form_eV": {"r²SCAN": 1.64}}], "main_hops": [{"hop": 1, "between_forms": ["B", "B"], "atoms_that_move_A": [["Ti", 2.75]], "Ti_at_the_top": {"height_A": 1.01, "neighbours_A": {"Ir": [2.37, 2.4, 2.47], "Al": [2.75, 2.75]}, "next_atom_beyond_those_A": 3.2, "Voronoi_volume_A3": 18.4, "Bader_charge_e": 1.48}, "top_over_its_two_ends_eV": {"r²SCAN": [1.42, 1.42]}, "top_over_the_lowest_form_eV": {"r²SCAN": 2.3}}, {"hop": 2, "between_forms": ["C", "D"], "atoms_that_move_A": [["Ti", 2.81]], "Ti_at_the_top": {"height_A": 2.34, "neighbours_A": {"Ir": [2.28, 2.28, 2.48, 2.49]}, "next_atom_beyond_those_A": 3.31, "Voronoi_volume_A3": 18.9, "Bader_charge_e": 1.54}, "top_over_its_two_ends_eV": {"r²SCAN": [3.11, 2.93]}, "top_over_the_lowest_form_eV": {"r²SCAN": 4.57}}], "lowest_route_along_[001]": {"hops_in_a_repeat": 5, "repeat_A": {"[001]": 2.99, "[1-30]": 0.0}, "highest_hop": 1, "migration_barrier_eV": {"r²SCAN": 2.3, "PBEsol": 2.19, "RPBE": 2.02}}, "lowest_route_along_[1-30]": {"hops_in_a_repeat": 23, "repeat_A": {"[001]": 0.0, "[1-30]": 9.47}, "highest_hop": 2, "migration_barrier_eV": {"r²SCAN": 4.57, "PBEsol": 4.5, "RPBE": 4.07}}}], "result": {"in the perfect crystal": {"migration_barrier_eV": {"r²SCAN": 3.67, "PBEsol": 3.59, "RPBE": 3.28}}, "along [001]": {"migration_barrier_eV": {"r²SCAN": 2.3, "PBEsol": 2.19, "RPBE": 2.02}}, "along [1-30]": {"migration_barrier_eV": {"r²SCAN": 4.57, "PBEsol": 4.5, "RPBE": 4.07}}, "easiest_direction_less_the_perfect_crystal_eV": {"r²SCAN": -1.38, "PBEsol": -1.4, "RPBE": -1.27}, "with_the_segregation_energy_counted": {"about": "That difference plus the segregation energy is the change in the activation energy of the flux that this defect carries, while it's dilute and in equilibrium with the perfect crystal. A strongly bound one soon fills its sites, and then gains less. Another defect may carry more."}, "log10_rates": {"about": "The common logarithm of (kT/h) exp(−E/kT), per second, with that migration barrier as E. The prefactor is assumed, and entropies and correlation are left out, so it may be off by a few powers of ten. It's for a defect that is already there.", "at_100_C": {"easiest direction": {"r²SCAN": -18.2, "PBEsol": -16.7, "RPBE": -14.4, "spread": 3.8}, "perfect crystal": {"r²SCAN": -36.7, "PBEsol": -35.6, "RPBE": -31.4, "spread": 5.3}}, "at_400_C": {"easiest direction": {"r²SCAN": -4.1, "PBEsol": -3.2, "RPBE": -2.0, "spread": 2.1}, "perfect crystal": {"r²SCAN": -14.3, "PBEsol": -13.7, "RPBE": -11.4, "spread": 2.9}}}}, "structures": {"of": "Ti in place of Al, with one Al vacancy, at the boundary, relaxed in r²SCAN", "cell_A": [[8.9808, 0.0, 0.0], [0.0, 9.4666, 0.0], [0.0, 0.0, 25.6128]], "boundary_at_z_A": 12.81, "symbols": "Ir Ir Ir Ir Ir Ir Ir Ir Ir Al Al Al Al Al Al Al Al Al Al Al Al Al Al Al Ir Ir Ir Ir Ir Ir Ir Ir Ir Ir Ir Ir Ir Ir Ir Ir Ir Ir Ir Ir Ir Ir Ir Ir Ir Ir Ir Ir Ir Ir Ir Ir Ir Ir Ir Ir Ir Ir Ir Ir Ir Ir Ir Ir Ir Ir Ir Ir Ir Ir Ir Ir Ir Ir Ir Ir Ir Ir Ir Ir Ir Ir Ir Ir Ir Ir Ir Ir Ir Al Al Al Al Al Al Al Al Al Al Al Al Al Al Al Al Al Al Al Al Al Al Al Al Al Al Al Al Al Al Al Al Al Al Al Al Al Al Al Al Al Al Al Al Al Al Al Al Al Al Al Al Al Al Al Al Al Al Al Al Al Ti", "lowest_form_A": [[0.0, 9.08, 0.0], [0.0, 6.04, 1.29], [0.0, 6.04, 24.32], [2.99, 9.08, 0.0], [2.99, 6.04, 1.29], [2.99, 6.04, 24.32], [5.99, 9.08, 0.0], [5.99, 6.04, 1.29], [5.99, 6.04, 24.32], [1.5, 4.19, 0.0], [1.5, 1.36, 1.3], [1.5, 7.98, 1.96], [1.5, 7.98, 23.66], [1.5, 1.36, 24.31], [4.49, 4.19, 0.0], [4.49, 1.36, 1.3], [4.49, 7.98, 1.96], [4.49, 7.98, 23.66], [4.49, 1.36, 24.31], [7.48, 4.19, 0.0], [7.48, 1.36, 1.3], [7.48, 7.98, 1.96], [7.48, 7.98, 23.66], [7.48, 1.36, 24.31], [0.0, 3.26, 2.1], [0.0, 0.4, 3.09], [0.0, 7.09, 4.06], [-0.0, 4.25, 5.01], [0.0, 1.41, 5.92], [0.01, 8.06, 6.94], [0.0, 5.23, 7.85], [0.0, 2.38, 8.77], [0.03, 9.06, 9.78], [0.04, 6.23, 10.82], [-0.01, 3.38, 11.51], [-0.02, 0.52, 12.81], [-0.01, 3.38, 14.1], [0.04, 6.23, 14.79], [0.03, 9.06, 15.84], [0.0, 2.39, 16.84], [0.0, 5.24, 17.77], [0.01, 8.06, 18.68], [0.0, 1.41, 19.69], [-0.0, 4.25, 20.6], [-0.0, 7.09, 21.55], [-0.0, 0.39, 22.52], [0.0, 3.26, 23.51], [2.99, 3.26, 2.1], [3.0, 0.4, 3.09], [3.0, 7.09, 4.07], [3.0, 4.25, 5.01], [2.99, 1.41, 5.92], [2.99, 8.06, 6.94], [2.99, 5.23, 7.85], [2.99, 2.38, 8.77], [2.96, 9.06, 9.78], [2.96, 6.23, 10.82], [3.0, 3.38, 11.51], [3.02, 0.52, 12.81], [3.0, 3.38, 14.1], [2.96, 6.23, 14.8], [2.96, 9.06, 15.84], [2.99, 2.39, 16.84], [2.99, 5.24, 17.77], [2.99, 8.06, 18.68], [3.0, 1.41, 19.69], [2.99, 4.25, 20.6], [2.99, 7.09, 21.55], [2.99, 0.39, 22.52], [2.99, 3.26, 23.51], [5.99, 3.26, 2.1], [5.99, 0.4, 3.1], [5.99, 7.09, 4.07], [5.99, 4.25, 5.01], [5.99, 1.41, 5.94], [5.99, 8.06, 6.95], [5.99, 5.23, 7.84], [5.99, 2.38, 8.78], [5.99, 9.06, 9.77], [5.99, 6.21, 10.75], [5.99, 3.41, 11.53], [5.99, 0.4, 12.81], [5.99, 3.42, 14.09], [5.99, 6.21, 14.86], [5.99, 9.06, 15.85], [5.99, 2.38, 16.84], [5.99, 5.23, 17.77], [5.99, 8.06, 18.67], [5.99, 1.41, 19.68], [5.99, 4.25, 20.6], [5.99, 7.09, 21.55], [5.99, 0.39, 22.52], [5.99, 3.26, 23.51], [1.5, 5.18, 3.1], [1.5, 2.36, 4.01], [1.5, 8.96, 5.01], [1.5, 6.16, 5.94], [1.5, 3.31, 6.91], [1.5, 0.51, 7.86], [1.5, 7.12, 8.91], [1.5, 4.3, 9.76], [1.5, 1.44, 10.86], [1.5, 5.08, 12.81], [1.5, 1.44, 14.75], [1.5, 4.31, 15.86], [1.5, 7.13, 16.7], [1.5, 0.51, 17.75], [1.5, 3.32, 18.7], [1.5, 6.17, 19.67], [1.5, 8.96, 20.6], [1.5, 2.36, 21.6], [1.5, 5.18, 22.51], [4.49, 5.18, 3.1], [4.49, 2.36, 4.02], [4.49, 8.96, 5.02], [4.49, 6.17, 5.94], [4.49, 3.31, 6.92], [4.47, 0.5, 7.88], [4.47, 7.11, 8.87], [4.48, 4.32, 9.76], [4.5, 1.47, 10.83], [4.45, 8.13, 11.53], [4.47, 5.26, 12.81], [4.45, 8.13, 14.09], [4.5, 1.47, 14.78], [4.48, 4.32, 15.86], [4.47, 7.11, 16.75], [4.47, 0.5, 17.73], [4.49, 3.31, 18.7], [4.49, 6.17, 19.67], [4.49, 8.96, 20.6], [4.49, 2.36, 21.6], [4.49, 5.18, 22.51], [7.48, 5.18, 3.1], [7.48, 2.36, 4.02], [7.48, 8.96, 5.02], [7.48, 6.17, 5.94], [7.48, 3.31, 6.92], [7.51, 0.5, 7.88], [7.51, 7.11, 8.87], [7.5, 4.32, 9.76], [7.48, 1.47, 10.83], [7.53, 8.13, 11.53], [7.51, 5.26, 12.81], [7.53, 8.13, 14.09], [7.48, 1.47, 14.78], [7.5, 4.32, 15.86], [7.51, 7.11, 16.75], [7.51, 0.5, 17.73], [7.48, 3.31, 18.7], [7.48, 6.17, 19.67], [7.48, 8.96, 20.6], [7.48, 2.36, 21.6], [7.48, 5.18, 22.51], [1.49, 7.86, 12.8]], "top_of_the_easiest_route_A": [[0.0, 9.08, 0.0], [0.0, 6.04, 1.29], [0.0, 6.04, 24.32], [2.99, 9.08, 0.0], [2.99, 6.04, 1.29], [2.99, 6.04, 24.32], [5.99, 9.08, 0.0], [5.99, 6.04, 1.29], [5.99, 6.04, 24.32], [1.5, 4.19, 0.0], [1.5, 1.36, 1.3], [1.5, 7.98, 1.96], [1.5, 7.98, 23.66], [1.5, 1.36, 24.31], [4.49, 4.19, 0.0], [4.49, 1.36, 1.3], [4.49, 7.98, 1.96], [4.49, 7.98, 23.66], [4.49, 1.36, 24.31], [7.48, 4.19, 0.0], [7.48, 1.36, 1.3], [7.48, 7.98, 1.96], [7.48, 7.98, 23.66], [7.48, 1.36, 24.31], [0.0, 3.25, 2.09], [-0.0, 0.38, 3.08], [-0.0, 7.07, 4.05], [-0.0, 4.21, 5.0], [-0.01, 1.37, 5.91], [-0.0, 8.0, 6.91], [-0.0, 5.18, 7.81], [-0.0, 2.32, 8.76], [0.04, 8.99, 9.76], [0.01, 6.13, 10.74], [0.01, 3.33, 11.52], [-0.01, 0.55, 12.89], [-0.0, 3.5, 14.1], [-0.01, 6.29, 14.87], [-0.01, 9.14, 15.91], [-0.0, 2.46, 16.87], [0.01, 5.29, 17.79], [0.0, 8.11, 18.7], [0.0, 1.46, 19.71], [0.0, 4.29, 20.62], [0.0, 7.12, 21.56], [0.0, 0.41, 22.53], [0.0, 3.27, 23.52], [2.99, 3.25, 2.1], [2.99, 0.38, 3.08], [2.99, 7.06, 4.03], [2.99, 4.21, 4.99], [2.99, 1.37, 5.9], [3.0, 7.99, 6.85], [3.0, 5.16, 7.79], [3.0, 2.3, 8.75], [3.0, 8.96, 9.59], [3.0, 6.0, 10.62], [3.0, 3.29, 11.51], [3.0, 0.72, 13.09], [3.0, 3.51, 14.11], [3.0, 6.39, 14.73], [3.0, 9.15, 15.9], [3.0, 2.48, 16.87], [3.0, 5.31, 17.77], [2.99, 8.11, 18.7], [2.99, 1.46, 19.71], [2.99, 4.29, 20.61], [2.99, 7.12, 21.56], [2.99, 0.41, 22.53], [3.0, 3.27, 23.52], [5.99, 3.25, 2.09], [5.99, 0.38, 3.08], [5.99, 7.07, 4.05], [5.99, 4.21, 5.0], [6.0, 1.37, 5.91], [5.99, 8.0, 6.91], [5.99, 5.18, 7.81], [5.99, 2.32, 8.76], [5.95, 8.99, 9.76], [5.98, 6.13, 10.74], [5.98, 3.33, 11.52], [6.0, 0.55, 12.89], [5.99, 3.5, 14.1], [6.0, 6.29, 14.87], [6.0, 9.14, 15.91], [5.99, 2.46, 16.87], [5.98, 5.29, 17.79], [5.98, 8.11, 18.7], [5.99, 1.46, 19.71], [5.99, 4.29, 20.62], [5.99, 7.12, 21.56], [5.99, 0.41, 22.53], [5.99, 3.27, 23.52], [1.5, 5.16, 3.09], [1.5, 2.33, 4.01], [1.5, 8.92, 4.99], [1.5, 6.12, 5.92], [1.5, 3.26, 6.9], [1.47, 0.45, 7.81], [1.48, 7.05, 8.85], [1.47, 4.18, 9.72], [1.54, 1.32, 10.89], [1.52, 5.28, 12.74], [1.41, 8.26, 14.03], [1.46, 1.6, 14.87], [1.51, 4.41, 15.86], [1.51, 7.18, 16.75], [1.51, 0.57, 17.79], [1.5, 3.38, 18.72], [1.5, 6.21, 19.68], [1.5, 9.0, 20.62], [1.5, 2.39, 21.62], [1.5, 5.2, 22.52], [4.49, 5.16, 3.09], [4.49, 2.33, 4.01], [4.49, 8.92, 4.99], [4.49, 6.12, 5.92], [4.49, 3.26, 6.9], [4.52, 0.45, 7.81], [4.51, 7.05, 8.85], [4.52, 4.18, 9.72], [4.46, 1.32, 10.89], [4.47, 5.28, 12.74], [4.58, 8.26, 14.03], [4.53, 1.6, 14.87], [4.48, 4.41, 15.86], [4.48, 7.18, 16.75], [4.48, 0.57, 17.79], [4.49, 3.38, 18.72], [4.49, 6.21, 19.68], [4.49, 9.0, 20.62], [4.49, 2.39, 21.62], [4.49, 5.2, 22.52], [7.48, 5.16, 3.09], [7.48, 2.34, 4.0], [7.48, 8.92, 5.0], [7.48, 6.12, 5.92], [7.48, 3.26, 6.91], [7.48, 0.42, 7.91], [7.49, 7.06, 8.85], [7.49, 4.28, 9.77], [7.48, 1.41, 10.82], [7.49, 8.09, 11.51], [7.49, 5.27, 12.76], [7.48, 8.22, 14.09], [7.49, 1.57, 14.78], [7.48, 4.38, 15.88], [7.48, 7.17, 16.78], [7.48, 0.58, 17.8], [7.48, 3.38, 18.73], [7.48, 6.21, 19.69], [7.48, 8.99, 20.62], [7.48, 2.39, 21.62], [7.48, 5.2, 22.52], [2.99, 8.09, 11.79]]}, "run_times": ["search for forms and paths on the learned potential PET-MAD (155 atoms): 1,271 s on 16 vCPUs (AMD EPYC).", "force constants on the learned potential PET-MAD, from which DFT's optimiser starts, 8 runs (155 atoms): 37 to 169 s each on 8 vCPUs (AMD EPYC, Intel Xeon).", "r²SCAN relaxations of forms, paths and saddles in the DFT code, 8 runs (155 atoms): 17 to 93 s each on one H100.", "search for forms and paths on the learned potential PET-MAD, 9 runs (127 to 155 atoms): 3 to 141 s each on 8 vCPUs (AMD EPYC, Intel Xeon).", "r²SCAN single point, with a search for lower electronic states, in the DFT code, 10 runs (127 to 155 atoms): 37 to 60 s each on one H100.", "PBEsol stresses of the perfect crystal, for its lattice, in the DFT code (2 atoms): 8 s on 16 vCPUs (AMD EPYC).", "PBEsol single point, with a search for lower electronic states, in the DFT code, 6 runs (127 to 155 atoms): 18 to 23 s each on one H100.", "RPBE stresses of the perfect crystal, for its lattice, in the DFT code (2 atoms): 8 s on 16 vCPUs (AMD EPYC).", "RPBE single point, with a search for lower electronic states, in the DFT code, 6 runs (127 to 155 atoms): 18 to 25 s each on one H100.", "r²SCAN single point, with a search for lower electronic states, in the DFT code, 2 runs (128 to 156 atoms): 322 to 903 s each on 16 vCPUs (AMD EPYC).", "PBEsol single point, with a search for lower electronic states, in the DFT code (156 atoms): 20 s on one H200.", "RPBE single point, with a search for lower electronic states, in the DFT code (156 atoms): 16 s on one H200.", "r²SCAN relaxations of forms, paths and saddles in the DFT code, 5 runs (127 atoms): 288 to 1,430 s each on 8 vCPUs (AMD EPYC 9755, Intel Xeon 6975P-C, Intel Xeon Platinum 8488C).", "PBEsol single point, with a search for lower electronic states, in the DFT code (128 atoms): 93 s on 16 vCPUs (AMD EPYC).", "RPBE single point, with a search for lower electronic states, in the DFT code (128 atoms): 83 s on 16 vCPUs (AMD EPYC)."]}